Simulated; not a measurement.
{"property": "segregation of a dopant, solute or vacancy to a planar fault", "host": "Mo", "host_structure": "bcc", "fault": "top of the slip by 1/2[1 -1 1] on (1 1 0)", "guest": "In on a site of Mo", "series": ["Guests on sites of Mo at the top of the slip by 1/2[1 -1 1] on (1 1 0) in bcc Mo"], "definition": "A segregation energy is that of the cell with the guest at a site, less that with it at the reference, 10.1 Å from the fault's middle. A negative one means that the fault binds the guest. The crystal has slipped by 0.50 of the vector, where its energy is highest, so a negative one lowers the barrier to slip.", "method": "r²SCAN, with plane waves and PAW, in a fixed periodic cell of 120 sites, in which the faults lie 22 Å apart and the guest 8.9 Å from its images. The learned potential PET-MAD, which knows no charge, relaxed 15 starts, with the guest or its neighbours pushed off each site. r²SCAN relaxed every atom, from each ideal site, keeping each start's symmetry, with each atomic plane's centre held sideways. The plane waves faded out smoothly about a cutoff of 450 eV, with Gaussian smearing of 0.2 eV, and energies are taken to zero width. It was relaxed on 4×3×1 k-points, and its energy is on 7×6×2 (generalised). The DFT code's search for lower electronic states ran on each final structure, on the coarser mesh, and included magnetic ones. PBEsol and RPBE repeated the main sites as single points on r²SCAN's structures, at 300 and 300 eV. The structures were scaled by 0.993 for PBEsol and 1.008 for RPBE, which brings the pure host to that functional's own volume. There is no spin–orbit coupling, and no vibration or temperature. Neighbours are listed out to 3.33 Å, or to 1.22 times the nearest one's distance if that is more.", "known_errors": "These segregation energies haven't been checked against measurements. Wider or longer cells, or denser k-meshes, moved the energies of ten substitutional solutes in nonmagnetic elemental metals by 0.005 eV (5%) on average, and at most by 0.02. Larger cells weren't tried in compounds. A search with three times the starts and no symmetry changed one of 13 cases drawn at random, none of them an interstitial, by over 0.01 eV. That was Ni in TiN, by 0.06, which can leave its site in several directions. A metal's expansion is an estimate, corrected by the finer mesh's stress and a guessed stiffness, and can differ by 0.05 Å from its relaxed structure's.", "segregation_energy_on_the_site_nearest_the_fault's_middle_eV": {"r2SCAN": -0.687, "PBEsol": -0.658, "RPBE": -0.637}, "agreement": "The methods agree on the sign. They span 0.05, or 8% of their mean size.", "sites": [{"height_ang": -1.21, "segregation_energy_eV": {"r2SCAN": -0.687, "PBEsol": -0.658, "RPBE": -0.637}, "r2SCAN": {"without_the_guest": {"neighbours_ang": "2 Mo at 2.723, 4 Mo at 2.729, 2 Mo at 2.787, 2 Mo at 3.145, 2 Mo at 3.151", "bader_charge_e": -0.01}, "neighbours_ang": "4 Mo at 2.796, 2 Mo at 2.804, 2 Mo at 2.861, 2 Mo at 3.133, 2 Mo at 3.141", "move_off_the_site_ang": 0.02, "bader_charge_e": -0.11, "segregation_on_the_coarser_mesh_eV": -0.717}}, {"height_ang": -3.44, "segregation_energy_eV": {"r2SCAN": 0.035, "PBEsol": 0.057, "RPBE": 0.053}, "r2SCAN": {"without_the_guest": {"neighbours_ang": "4 Mo at 2.723, 4 Mo at 2.729, 4 Mo at 3.146, 2 Mo at 3.151", "bader_charge_e": 0.0}, "neighbours_ang": "2 Mo at 2.800, 2 Mo at 2.808, 3 Mo at 2.816, 1 Mo at 2.820, 2 Mo at 3.096, 2 Mo at 3.136, 2 Mo at 3.143", "move_off_the_site_ang": 0.02, "bader_charge_e": -0.08, "segregation_on_the_coarser_mesh_eV": 0.0}}, {"height_ang": -5.66, "segregation_energy_eV": {"r2SCAN": 0.034}, "r2SCAN": {"without_the_guest": {"neighbours_ang": "2 Mo at 2.723, 6 Mo at 2.729, 2 Mo at 3.146, 4 Mo at 3.152", "bader_charge_e": 0.0}, "neighbours_ang": "4 Mo at 2.804, 4 Mo at 2.809, 2 Mo at 3.125, 2 Mo at 3.131, 2 Mo at 3.138", "move_off_the_site_ang": 0.0, "bader_charge_e": -0.06, "segregation_on_the_coarser_mesh_eV": 0.018}}, {"height_ang": -7.89, "segregation_energy_eV": {"r2SCAN": -0.008}, "r2SCAN": {"without_the_guest": {"neighbours_ang": "8 Mo at 2.729, 6 Mo at 3.151", "bader_charge_e": 0.0}, "neighbours_ang": "4 Mo at 2.803, 3 Mo at 2.808, 1 Mo at 2.812, 4 Mo at 3.132, 2 Mo at 3.136", "move_off_the_site_ang": 0.0, "bader_charge_e": -0.07, "segregation_on_the_coarser_mesh_eV": -0.019}}, {"height_ang": -10.11, "role": "the reference", "stands_at_eV": 0.0, "r2SCAN": {"without_the_guest": {"neighbours_ang": "8 Mo at 2.729, 6 Mo at 3.151", "bader_charge_e": 0.0}, "neighbours_ang": "5 Mo at 2.804, 3 Mo at 2.809, 4 Mo at 3.132, 2 Mo at 3.138", "move_off_the_site_ang": 0.0, "bader_charge_e": -0.07}}], "change_in_the_fault's_energy_for_each_percent_of_those_sites_mJ_per_m2": {"about": "It's an estimate for dilute guests spread at random, with no segregation. One part sums the energies on the 6 atomic planes of Mo nearest the fault, and is uncertain by about 1.1, from the reference alone. The other is from the fault's own stress, as each per cent changes the lattice by +0.082%, taken as alike along all axes.", "r2SCAN": -26.4, "its_parts": {"from_the_sites": -28.2, "from_the_lattice": 1.8}}, "relaxation_volume_at_the_reference_from_the_cell's_pressure_r2SCAN_ang3": 3.9, "clean_fault_r2SCAN": {"energy_mJ_per_m2": 1555, "expansion_along_the_normal_ang": 0.18, "volume_for_each_site_ang3": 15.77}, "perfect_crystal_r2SCAN": {"space_group": "Im-3m (229)", "unstrained_cell_to_which_the_indices_refer": {"a_ang": 3.151, "b_ang": 3.151, "c_ang": 3.151, "alpha": 90.0, "beta": 90.0, "gamma": 90.0}, "bulk_modulus_at_fixed_shape_and_sites_GPa": 272}, "structures_r2SCAN": {"about": "The atoms are those nearest the guest, in Å from it, with z along the fault's normal.", "cell_ang": [[7.277, -5.145, 0.0], [1.819, 10.291, 0.0], [0.455, -1.286, 22.457]], "at_a_height_of_-1.21_ang": ["In 0.000 0.000 0.000", "Mo 1.383 -0.030 2.428", "Mo 2.796 -0.003 0.027", "Mo -2.796 -0.003 0.032", "Mo -1.388 0.036 2.430", "Mo 0.924 1.321 -2.293", "Mo -0.926 -1.323 -2.293", "Mo -0.951 2.697 -0.038", "Mo 0.950 -2.699 -0.039", "Mo -1.804 1.268 -2.225", "Mo 1.804 -1.268 -2.226", "Mo 1.795 2.576 -0.033", "Mo -1.800 -2.575 -0.033", "Mo -0.481 -2.592 2.418", "Mo 0.478 2.593 2.421", "Mo 2.269 -2.549 2.398", "Mo -2.273 2.552 2.400", "Mo -3.637 2.574 -0.045", "Mo 3.642 1.287 -2.253", "Mo -3.645 -1.286 -2.255", "Mo -0.016 3.872 -2.257", "Mo 0.013 -3.873 -2.256", "Mo -0.001 0.000 -4.483", "Mo 3.190 2.566 2.396", "Mo -3.187 -2.574 2.399", "Mo 4.105 0.009 2.435", "Mo -0.459 1.285 4.630", "Mo 0.457 -1.285 4.632"], "at_the_reference": ["In 0.000 0.000 0.000", "Mo -0.940 2.641 0.005", "Mo 2.803 -0.005 0.001", "Mo 0.937 -2.642 0.003", "Mo -2.805 0.002 0.003", "Mo 0.934 1.321 -2.293", "Mo 0.935 1.321 2.295", "Mo -0.938 -1.325 -2.293", "Mo -0.937 -1.322 2.296", "Mo -1.804 1.276 -2.216", "Mo 1.805 -1.278 -2.217", "Mo -1.804 1.276 2.221", "Mo 1.802 -1.278 2.221", "Mo 1.811 2.560 0.004", "Mo -1.811 -2.564 0.003", "Mo 3.638 -2.574 0.003", "Mo -0.006 3.871 -2.232", "Mo 3.650 1.285 -2.234", "Mo -3.652 -1.287 -2.233", "Mo 3.651 1.284 2.239", "Mo -0.007 3.871 2.238", "Mo 0.006 -3.873 -2.233", "Mo 0.000 -0.001 -4.473", "Mo 0.006 -3.874 2.237", "Mo -3.653 -1.286 2.239", "Mo -0.002 -0.001 4.480"]}, "run_times": ["r²SCAN relaxation of the perfect crystal, in the DFT code (1 atoms): 13 s on 8 vCPUs (AMD EPYC).", "r²SCAN single points of the perfect crystal, in the DFT code (10 atoms): 82 s on 8 vCPUs (AMD EPYC).", "r²SCAN relaxations and single points along a slip, in the DFT code (10 atoms): 1,217 s on 16 vCPUs (AMD EPYC).", "a search of a guest's sites and forms on the learned potential PET-MAD (120 atoms): 72 s on 16 vCPUs (AMD EPYC).", "r²SCAN runs of the wide cell without a guest, in the DFT code, 2 runs (120 atoms): 321 to 1,211 s each on 16 vCPUs (AMD EPYC).", "r²SCAN relaxation and single point of a guest at one site, in the DFT code, 5 runs (120 atoms): 2,131 to 2,693 s each on 16 vCPUs (AMD EPYC).", "PBEsol search for the perfect crystal's volume, in the DFT code (1 atoms): 5 s on 8 vCPUs (AMD EPYC).", "PBEsol single points on r²SCAN's structures, in the DFT code, 3 runs (120 atoms): 564 to 632 s each on 16 vCPUs (AMD EPYC, Intel Xeon).", "RPBE search for the perfect crystal's volume, in the DFT code (1 atoms): 6 s on 8 vCPUs (AMD EPYC).", "RPBE single points on r²SCAN's structures, in the DFT code, 3 runs (120 atoms): 628 to 961 s each on 16 vCPUs (AMD EPYC, Intel Xeon)."]}